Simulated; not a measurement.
{"material": "amorphous Si₆₂Al₂₃Ta₁₅ oxynitride with 10% N", "family": "silicate, aluminate and oxynitride glasses", "design": {"Al": 23, "Mg": 0, "Sr": 0, "La": 0, "Y": 0, "Sc": 0, "Ta": 15, "Ti": 0, "nitrogen": 10}, "nominal_atomic_percent": {"Si": 21.63, "Al": 8.02, "Ta": 5.23, "O": 58.6, "N": 6.51}, "method": "One small cell of this glass, which a learned potential quenched from the melt. r²SCAN in the DFT code relaxed the atoms without spin, in a cell whose volume the potential had set, and HSE06 was run on the result. A gap lies between a cell's highest filled and lowest empty levels at Γ, so tail and defect states count. The formation energy is from the elements' crystals and O₂ and N₂ molecules, with no correction. The quench is many orders of magnitude faster than any real melt's, and the glass has no hydrogen or pores, so a deposited film may be denser or lighter. This composition may crystallise, unmix or lose nitrogen when it is really melted.", "check_against_measurements": "None of these values has been checked against measurements.", "atoms_in_the_cell": {"Al": 6, "N": 6, "O": 46, "Si": 18, "Ta": 4}, "shows_crystalline_order": false, "formation_energy_ev_per_atom": -2.673, "r2scan_gap_ev": 2.738, "hse06_gap_ev": 3.765, "relaxation": {"converged": true, "steps": 7, "energy_change_ev": -0.165, "largest_force_left_ev_per_angstrom": 0.036}, "structure_from_the_learned_potential": {"cubic_cell_side_angstrom": 10.494, "positions_angstrom": {"Al": [[9.586, 3.554, 7.881], [6.672, 1.788, 3.417], [2.976, 0.144, 5.832], [5.856, 8.601, 4.926], [7.279, 3.145, 0.767], [4.908, 9.498, 7.924]], "N": [[8.623, 0.071, 8.779], [2.328, 1.327, 2.749], [8.831, 8.593, 2.617], [6.863, 3.358, 2.526], [9.714, 8.83, 10.349], [5.66, 5.336, 7.542]], "O": [[7.348, 6.838, 8.994], [7.992, 5.849, 2.872], [0.218, 2.642, 3.7], [4.482, 2.613, 8.888], [4.696, 10.403, 9.382], [8.961, 3.078, 0.57], [0.247, 3.295, 9.151], [9.571, 6.887, 4.657], [6.634, 1.624, 10.116], [1.415, 5.746, 5.199], [3.479, 9.859, 1.916], [2.455, 9.686, 4.416], [4.097, 1.501, 6.077], [10.327, 6.876, 1.925], [9.328, 7.914, 7.273], [2.412, 8.091, 9.547], [5.206, 9.867, 6.021], [4.249, 7.424, 0.938], [9.858, 5.172, 7.212], [1.363, 7.665, 7.171], [6.614, 8.767, 7.854], [7.862, 0.626, 2.872], [3.129, 9.558, 7.351], [6.324, 0.985, 7.611], [3.029, 6.515, 3.154], [2.431, 3.983, 3.444], [6.695, 1.73, 5.168], [4.254, 1.737, 0.768], [3.93, 5.267, 5.324], [5.412, 5.659, 2.465], [9.662, 2.569, 6.42], [0.095, 1.069, 0.081], [0.847, 9.986, 8.566], [5.108, 1.084, 3.157], [3.615, 5.606, 9.69], [1.041, 3.233, 1.246], [5.754, 7.2, 6.108], [6.472, 4.953, 4.799], [4.723, 7.69, 8.682], [1.48, 1.05, 6.027], [5.122, 8.055, 3.486], [7.429, 9.184, 4.746], [9.677, 10.404, 4.589], [6.288, 4.314, 10.341], [8.055, 2.87, 8.394], [0.888, 9.389, 2.067]], "Si": [[2.138, 10.062, 2.867], [5.625, 1.046, 6.101], [4.465, 6.979, 2.508], [6.686, 4.899, 3.145], [3.709, 7.229, 9.945], [6.111, 7.067, 7.904], [5.417, 5.548, 5.84], [10.141, 10.364, 9.621], [9.126, 6.957, 3.085], [10.447, 2.725, 0.124], [3.914, 0.946, 2.141], [1.895, 8.822, 8.17], [2.677, 5.372, 4.256], [8.399, 9.846, 3.669], [4.963, 1.379, 9.879], [7.545, 1.384, 8.646], [1.536, 2.821, 2.732], [10.134, 8.484, 1.497]], "Ta": [[10.45, 1.516, 5.183], [0.039, 6.578, 6.266], [4.971, 4.413, 9.114], [8.411, 8.471, 8.726]]}}, "structure_relaxed_by_dft": {"cubic_cell_side_angstrom": 10.494, "positions_angstrom": {"Al": [[9.588, 3.53, 7.848], [6.67, 1.815, 3.437], [2.978, 0.169, 5.833], [5.861, 8.615, 4.922], [7.302, 3.148, 0.773], [4.941, 9.547, 7.91]], "N": [[8.618, 0.044, 8.771], [2.345, 1.326, 2.749], [8.831, 8.634, 2.637], [6.83, 3.367, 2.51], [9.716, 8.803, 10.36], [5.635, 5.326, 7.53]], "O": [[7.361, 6.83, 8.942], [7.92, 5.907, 2.844], [0.245, 2.65, 3.707], [4.472, 2.616, 8.939], [4.685, 10.398, 9.403], [8.977, 3.06, 0.581], [0.237, 3.289, 9.13], [9.525, 6.888, 4.668], [6.641, 1.619, 10.109], [1.39, 5.725, 5.153], [3.503, 9.849, 1.983], [2.42, 9.702, 4.435], [4.101, 1.536, 6.101], [10.284, 6.87, 1.942], [9.364, 7.892, 7.333], [2.404, 8.047, 9.526], [5.171, 9.882, 5.997], [4.246, 7.449, 0.933], [9.88, 5.163, 7.175], [1.384, 7.642, 7.137], [6.615, 8.769, 7.846], [7.872, 0.68, 2.894], [3.133, 9.556, 7.362], [6.298, 0.958, 7.62], [2.991, 6.555, 3.129], [2.453, 4.003, 3.389], [6.708, 1.773, 5.196], [4.309, 1.721, 0.823], [3.915, 5.303, 5.278], [5.352, 5.64, 2.459], [9.63, 2.551, 6.392], [0.104, 1.057, 0.056], [0.828, 9.939, 8.55], [5.115, 1.054, 3.229], [3.658, 5.58, 9.72], [1.055, 3.218, 1.225], [5.774, 7.196, 6.115], [6.457, 4.948, 4.783], [4.732, 7.682, 8.687], [1.495, 1.086, 6.075], [5.133, 8.026, 3.498], [7.424, 9.216, 4.767], [9.689, 10.422, 4.602], [6.335, 4.34, 10.31], [8.052, 2.849, 8.381], [0.907, 9.363, 2.081]], "Si": [[2.135, 10.062, 2.882], [5.629, 1.064, 6.095], [4.445, 6.982, 2.503], [6.652, 4.905, 3.122], [3.714, 7.207, 9.94], [6.105, 7.079, 7.878], [5.401, 5.543, 5.827], [10.141, 10.342, 9.619], [9.078, 6.989, 3.091], [10.461, 2.715, 0.113], [3.939, 0.928, 2.192], [1.894, 8.794, 8.153], [2.665, 5.384, 4.206], [8.396, 9.89, 3.689], [4.975, 1.367, 9.912], [7.546, 1.363, 8.629], [1.545, 2.818, 2.721], [10.136, 8.482, 1.523]], "Ta": [[10.483, 1.519, 5.184], [0.05, 6.573, 6.228], [4.999, 4.394, 9.11], [8.424, 8.446, 8.766]]}}, "run_times": ["a learned potential's quench at 7 K/ps in LAMMPS, 4 melts to a run, 4 runs (399 to 401 atoms): 2,999 to 4,871 s each on 4 vCPUs (AMD EPYC).", "a learned potential's quench of 6 small cells in LAMMPS (80 atoms): 181 s on 4 vCPUs (AMD EPYC).", "r²SCAN relaxation, 6 runs (80 to 81 atoms): 26 to 69 s each on 16 vCPUs (AMD EPYC, Intel Xeon).", "r²SCAN single point, 6 runs (80 to 81 atoms): 7 to 16 s each on 16 vCPUs (AMD EPYC, Intel Xeon).", "HSE06 single point, 6 runs (80 to 81 atoms): 14 to 23 s each on 16 vCPUs (AMD EPYC, Intel Xeon)."]}